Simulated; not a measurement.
{"formula": "K2SrOsO6", "space_group": "I4/m", "property": "Bader charges", "method": {"name": "r²SCAN, with Bader's analysis of the density", "program": "our DFT code", "known_error": "In our tests on over 100 crystals, our DFT code's and VASP's mean charges of an element differed by 0.01 e in the median, and by about 0.3 e at most, in perchlorates, where our DFT code's match a calculation with all the electrons."}, "notes": ["A Bader charge is not an oxidation state: in a salt it's usually smaller, and in an alloy it also counts how the atoms share the space.", "Our own script averages the atoms' charges, and gives any maximum of the density on a bond between two like atoms of a non-metal or metalloid to those atoms.", "The values leave out spin–orbit coupling.", "The remaining notes are on the crystal's structure and ground state.", "The gap in r²SCAN is typically 20 to 30% too narrow, by our tests."], "values": {"mean_charges_e": {"K": 0.87, "Sr": 1.64, "Os": 3.02, "O": -1.07}, "mean_basin_volumes_Å3": {"K": 19.0, "Sr": 16.4, "Os": 8.7, "O": 15.4}}, "structure": {"cell": {"a": 6.012, "c": 8.588}, "sites": [["K", "4d", 0, 0.5, 0.25], ["Sr", "2a", 0, 0, 0], ["Os", "2b", 0, 0, 0.5], ["O", "4e", 0, 0, 0.2848], ["O", "8h", 0.2527, 0.3183, 0]], "relaxed_in": "r²SCAN", "starting_structure": "a guess, made by putting other elements into another crystal's structure, and relaxing or resizing it with learned potentials"}, "ground_state": {"method": "r²SCAN", "program": "our DFT code", "energy_above_hull_meV_per_atom": 0, "magnetic_order": "none"}, "run_times": {"this_property": ["Our DFT code, r²SCAN single point with Bader charges (10 atoms, 6×6×6 k-mesh): 10 s on 4 vCPUs (Intel Xeon)."]}}